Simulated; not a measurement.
{"material": "Fm-3m MnO(100) on Pmn2₁ Cu₂ZnSiS₄(110)", "family": "junctions of semiconductors and insulators", "design": {"substrate": "Cu2ZnSiS4", "film": "MnO", "fit": 1}, "method": "One abrupt interface between two stoichiometric slabs in vacuum, at 0 K, with the film strained to the substrate. Indices are on the axes of each space group's standard setting. Each crystal was relaxed beforehand in r²SCAN+rVV10 in VASP. The learned potential PET-MAD ranked its faces and endings, and with D3 chose the arrangement, and but for magnetic metals and some other magnets set the film's thinning and inner displacements and each slab's far face, which DFT holds as they are. r²SCAN+rVV10 in our DFT code (PAW, 480 eV, dipole correction) relaxed up to 6 Å on each side of the interface, and the same atoms of each slab alone, for up to three pairs of endings. The values are those of the pair with the highest work of separation less the cost of its two cuts, which is the potential's less what the bare slabs gain in DFT. Band edges are those of the unstrained bulk crystals in HSE06, plus any spin–orbit shift from r²SCAN in VASP, lined up by the atoms' potentials in each slab's middle, and followed to the interface along any field there.", "check_against_measurements": {"summary": "The valence offsets were compared with published measurements on 103 pairs, whatever face was measured, and the conduction offsets on 40, many of them derived from measured gaps. They were 0.91 and 0.93 eV off (root mean square). Half of the valence offsets were within 0.38 eV, but 19 missed by over 1 eV, and the worst by 3.9 eV. Sorted afterwards, those with a face that is said to be made neutral by a partly filled plane, or with a warning of a field, did no better than predicting no change, and those with a gap of over 6 eV were about 1.2 eV off. The work and the dipole are unchecked. About a fifth of the library was added after this comparison: most of its magnets, ordered alloys and semimetals, every crystal of over 24 atoms, and those with Pr, Nd or a noble gas.", "properties": {"valence offset": {"bar": "missed, with a mean error in a change of 0.92 eV, against a bar of 0.35 and 1.76 for predicting no change", "least_change_taken_as_resolved": "0.95 eV"}, "conduction offset": {"bar": "missed, with a mean error in a change of 0.70 eV, against a bar of 0.35 and 1.42 for predicting no change", "least_change_taken_as_resolved": "0.95 eV"}}}, "known_limit": "Our DFT code often warns that a k-mesh, which is shifted off Γ, lacks the crystal's symmetry. For 107 bulk crystals with that warning, the HSE06 gaps were within 0.1 eV of VASP's. Its effect on the slabs is untested.", "warnings": ["HSE06 can miss a magnet's gap by over 1 eV. It makes those of iron(III)'s and chromium(III)'s oxides too wide, and those of manganese(II)'s compounds too narrow.", "Nothing tests how far the two crystals would react in time, or whether this interface could be grown. Other faces, endings or oxygen contents can give very different values."], "substrate": {"formula": "Cu2ZnSiS4", "space_group": "Pmn2_1", "lattice_lengths_A": [7.283, 6.384, 6.099], "face": "(110)", "cells_in_the_ending": 1, "outer_planes_before_relaxing": "ZnS, CuS at 0.4 Å, CuS at 1.1 Å, SiS at 1.6 Å", "on_the_relaxed_bare_face": "each element's outermost atom lies at a depth of 0.0 Å for S, 0.7 Å for Zn, 0.9 Å for Cu and 1.6 Å for Si", "hse06_gap_eV": 2.7, "r2scan_rvv10_gap_without_spin_orbit_coupling_eV": 1.81, "spin_orbit_coupling_included": true, "bare_ionisation_energy_eV": 5.7, "bare_electron_affinity_eV": 3.0}, "film": {"formula": "MnO", "space_group": "Fm-3m", "lattice_lengths_A": [4.399, 4.399, 4.399], "face": "(100)", "cells_in_the_ending": 1, "outer_planes_before_relaxing": "Mn₂O₂, Mn₂O₂ at 2.2 Å", "on_the_relaxed_bare_face": "each element's outermost atom lies at a depth of 0.0 Å for O and 0.0 Å for Mn", "space_group_note": "The group is that without the spins. The cell was relaxed in a magnetic order of lower symmetry.", "note": "The lattice lengths are the unstrained crystal's, and the bare levels the strained film's.", "hse06_gap_eV": 3.01, "r2scan_rvv10_gap_without_spin_orbit_coupling_eV": 1.68, "spin_orbit_coupling_included": false, "bare_ionisation_energy_eV": 5.06, "bare_electron_affinity_eV": 2.05}, "fit": "3 cells of MnO(100) on 1 of Cu₂ZnSiS₄(110), with [01-1] along [001], in 59.1 Å² and 172 atoms; the film is strained by +2.8% and −1.0% in the plane and −1.0% along its normal", "values": {"valence_offset_eV": -0.15, "conduction_offset_eV": 0.15, "work_of_separation_J_per_m2": 0.6, "shortest_distance_across_A": 2.07, "interface_dipole_eV": -0.8, "alignment": "straddling (type I), with the lower conduction edge in Cu₂ZnSiS₄ and the higher valence edge in Cu₂ZnSiS₄"}, "standard_errors": {}, "definitions": {"valence_offset_eV": "The film's valence edge less the substrate's.", "conduction_offset_eV": "The film's conduction edge less the substrate's.", "work_of_separation_J_per_m2": "The energy to part the interface into two relaxed slabs, with the film still strained.", "shortest_distance_across_A": "The shortest distance between an atom of the substrate and one of the film.", "interface_dipole_eV": "How far joining raises the film's levels against the substrate's, from where a common vacuum level puts them."}, "search": ["the learned potential PET-MAD, with D3's dispersion, relaxed 32 placings, and has a work of separation of 0.49 J/m² for this one", "Cu₂ZnSiS₄ ends, before relaxing and in one cell of its face, in ZnS, CuS at 0.4 Å, CuS at 1.1 Å, SiS at 1.6 Å", "MnO ends, before relaxing and in one cell of its face, in Mn₂O₂, Mn₂O₂ at 2.2 Å", "the potential has no spin, and was given Mg in place of Mn", "in the search, magnetic MnO kept its bulk's structure throughout"], "other_endings": [], "bonding": "shortest distance across 2.07 Å (O–Zn, the film's atom first); contacts within 1.17 times their covalent radii and 0.7 Å of both atoms' shortest: O–Zn 1.7 per nm² at 2.07 Å, Mn–S 3.4 per nm² at 2.48–2.69 Å, Mn–Zn 1.7 per nm² at 2.73 Å", "magnetism": ["bulk MnO is antiferromagnetic, with 4.4 µB on Mn, which came lowest from 3 collinear starts in VASP's r²SCAN before it was relaxed, by 50 meV for each magnetic atom; longer and non-collinear orders weren't tried, and the real crystal's may differ", "in our DFT code's spheres, which differ from VASP's, its magnetic atoms nearest the interface have 3.8 to 4.1 µB on Mn, against 4.1 µB on Mn at the bare face; inside the slab they have 4.1 µB on Mn", "MnO's cells are counted as magnetic ones, and its slab's moments needn't cancel", "with spins started as in the bulk, the joined cell has 0.0 µB, and its parts 0.0"], "moments_of_the_structures_atoms_bohr_magnetons": [-0.0, 0.0, 0.0, -0.0, -0.0, -0.0, 0.0, -0.0, 0.0, -0.0, -0.0, -0.0, 0.0, -0.0, -0.0, 0.0, -0.0, 0.0, 0.0, -0.0, -0.0, 0.0, -0.0, -0.0, 0.0, -0.0, -0.0, 0.0, 0.0, -0.0, -0.0, 0.0, -0.0, 0.0, 0.0, -0.0, -0.0, 0.0, 0.0, -0.0, 0.0, -0.0, -0.0, 0.0, 0.0, -0.0, -0.0, 0.0, -0.0, 0.0, 0.0, -0.0, -0.0, 0.0, 0.01, -0.0, 0.01, -0.0, -0.01, 0.0, 0.0, -0.01, -0.01, 0.01, 4.14, 0.04, -4.14, -0.04, 4.14, -0.01, -4.14, 0.01, 4.14, 0.0, -4.14, -0.0, 4.14, -0.0, -4.14, 0.0, 4.14, 0.0, -4.14, -0.0, 4.14, -0.0, -4.14, 0.0, 4.12, -0.0, -4.14, -0.0, 4.06, 0.01, -4.13, -0.02, 4.09, 0.01, -3.83, 0.02, 4.14, 0.04, -4.14, -0.04, 4.14, -0.01, -4.14, 0.01, 4.14, 0.0, -4.14, -0.0, 4.14, -0.0, -4.14, 0.0, 4.14, -0.0, -4.14, 0.0, 4.14, 0.0, -4.14, 0.0, 4.15, 0.0, -4.12, 0.0, 4.1, 0.03, -4.09, -0.01, 3.79, 0.0, -4.09, 0.02, 4.14, 0.04, -4.14, -0.04, 4.14, -0.01, -4.14, 0.01, 4.14, 0.0, -4.14, -0.0, 4.14, -0.0, -4.14, 0.0, 4.14, -0.0, -4.14, -0.0, 4.13, 0.0, -4.14, 0.0, 4.12, -0.0, -4.12, 0.0, 4.11, 0.02, -4.12, 0.0, 4.02, -0.02, -4.07, 0.01], "structure": {"cell_A": [[6.099, 0.0, 0.0], [0.0, 9.685, 0.0], [0.0, 0.0, 51.2]], "symbols": "Zn S Cu S Cu S Si S S Si S Cu S Cu S Zn Zn S Cu S Cu S Si S S Si S Cu S Cu S Zn Zn S Cu S Cu S Si S S Si S Cu S Cu S Zn Zn S Cu S Cu S Si S S Si S Cu S Cu S Zn Mn O Mn O Mn O Mn O Mn O Mn O Mn O Mn O Mn O Mn O Mn O Mn O Mn O Mn O Mn O Mn O Mn O Mn O Mn O Mn O Mn O Mn O Mn O Mn O Mn O Mn O Mn O Mn O Mn O Mn O Mn O Mn O Mn O Mn O Mn O Mn O Mn O Mn O Mn O Mn O Mn O Mn O Mn O Mn O Mn O Mn O Mn O Mn O Mn O Mn O Mn O Mn O Mn O Mn O", "substrate_atoms": 64, "positions_from_the_learned_potential_A": [[5.89, 3.18, 7.22], [3.77, 2.81, 6.54], [2.88, 4.63, 7.47], [0.77, 5.22, 7.05], [5.8, 9.26, 8.3], [3.73, 9.22, 7.63], [3.11, 1.48, 8.09], [0.94, 1.41, 8.04], [4.02, 5.85, 8.94], [0.07, 5.77, 8.98], [0.85, 7.72, 9.39], [3.13, 7.93, 9.37], [3.8, 2.17, 10.04], [6.08, 2.22, 9.97], [0.74, 4.35, 10.46], [3.09, 4.37, 10.48], [0.04, 8.44, 11.46], [3.82, 8.41, 11.47], [3.03, 0.83, 11.76], [0.77, 0.94, 11.8], [6.08, 5.02, 12.51], [3.82, 5.07, 12.61], [3.09, 7.06, 12.96], [0.95, 7.02, 13.01], [4.0, 1.6, 13.68], [0.05, 1.55, 13.72], [0.77, 3.54, 14.08], [3.03, 3.6, 14.18], [3.82, 7.67, 14.89], [6.08, 7.78, 14.93], [0.75, 0.23, 15.24], [3.09, 0.19, 15.27], [0.04, 4.21, 16.21], [3.8, 4.18, 16.25], [3.03, 6.31, 16.56], [0.77, 6.42, 16.6], [6.08, 0.81, 17.31], [3.82, 0.86, 17.41], [3.09, 2.85, 17.76], [0.95, 2.81, 17.81], [4.0, 7.07, 18.48], [0.05, 7.03, 18.52], [0.77, 9.02, 18.88], [3.03, 9.07, 18.98], [3.8, 3.42, 19.72], [6.06, 3.58, 19.7], [0.76, 5.68, 20.02], [3.08, 5.61, 19.98], [0.05, 0.04, 21.0], [3.79, 0.03, 21.06], [3.03, 2.16, 21.58], [0.74, 2.26, 21.41], [0.07, 6.12, 22.13], [3.89, 6.3, 22.08], [3.12, 8.24, 22.47], [0.98, 8.19, 22.52], [4.0, 3.0, 23.52], [0.06, 2.96, 23.34], [0.68, 4.88, 23.93], [2.76, 4.82, 23.26], [3.83, 8.77, 24.43], [5.91, 9.33, 24.01], [0.76, 1.5, 24.73], [2.91, 1.13, 24.18], [4.25, 8.43, 44.66], [2.73, 0.36, 44.66], [1.2, 8.43, 44.66], [5.78, 0.36, 44.66], [2.66, 0.36, 42.48], [1.14, 8.43, 42.48], [5.71, 0.36, 42.48], [4.19, 8.43, 42.48], [1.08, 8.43, 40.31], [5.65, 0.36, 40.31], [4.13, 8.43, 40.31], [2.6, 0.36, 40.31], [5.59, 0.36, 38.13], [4.07, 8.43, 38.13], [2.54, 0.36, 38.13], [1.02, 8.43, 38.13], [4.0, 8.43, 35.95], [2.48, 0.36, 35.95], [0.95, 8.43, 35.95], [5.53, 0.36, 35.95], [2.42, 0.36, 33.78], [0.89, 8.43, 33.78], [5.47, 0.36, 33.78], [3.94, 8.43, 33.78], [0.83, 8.43, 31.6], [5.4, 0.36, 31.6], [3.88, 8.43, 31.6], [2.35, 0.36, 31.6], [5.34, 0.36, 29.42], [3.82, 8.43, 29.42], [2.29, 0.36, 29.42], [0.77, 8.43, 29.42], [3.75, 8.43, 27.25], [2.23, 0.36, 27.25], [0.7, 8.43, 27.25], [5.28, 0.36, 27.25], [4.25, 1.98, 44.66], [2.73, 3.59, 44.66], [1.2, 1.98, 44.66], [5.78, 3.59, 44.66], [2.66, 3.59, 42.48], [1.14, 1.98, 42.48], [5.71, 3.59, 42.48], [4.19, 1.98, 42.48], [1.08, 1.98, 40.31], [5.65, 3.59, 40.31], [4.13, 1.98, 40.31], [2.6, 3.59, 40.31], [5.59, 3.59, 38.13], [4.07, 1.98, 38.13], [2.54, 3.59, 38.13], [1.02, 1.98, 38.13], [4.0, 1.98, 35.95], [2.48, 3.59, 35.95], [0.95, 1.98, 35.95], [5.53, 3.59, 35.95], [2.42, 3.59, 33.78], [0.89, 1.98, 33.78], [5.47, 3.59, 33.78], [3.94, 1.98, 33.78], [0.83, 1.98, 31.6], [5.4, 3.59, 31.6], [3.88, 1.98, 31.6], [2.35, 3.59, 31.6], [5.34, 3.59, 29.42], [3.82, 1.98, 29.42], [2.29, 3.59, 29.42], [0.77, 1.98, 29.42], [3.75, 1.98, 27.25], [2.23, 3.59, 27.25], [0.7, 1.98, 27.25], [5.28, 3.59, 27.25], [4.25, 5.21, 44.66], [2.73, 6.82, 44.66], [1.2, 5.21, 44.66], [5.78, 6.82, 44.66], [2.66, 6.82, 42.48], [1.14, 5.21, 42.48], [5.71, 6.82, 42.48], [4.19, 5.21, 42.48], [1.08, 5.21, 40.31], [5.65, 6.82, 40.31], [4.13, 5.21, 40.31], [2.6, 6.82, 40.31], [5.59, 6.82, 38.13], [4.07, 5.21, 38.13], [2.54, 6.82, 38.13], [1.02, 5.21, 38.13], [4.0, 5.21, 35.95], [2.48, 6.82, 35.95], [0.95, 5.21, 35.95], [5.53, 6.82, 35.95], [2.42, 6.82, 33.78], [0.89, 5.21, 33.78], [5.47, 6.82, 33.78], [3.94, 5.21, 33.78], [0.83, 5.21, 31.6], [5.4, 6.82, 31.6], [3.88, 5.21, 31.6], [2.35, 6.82, 31.6], [5.34, 6.82, 29.42], [3.82, 5.21, 29.42], [2.29, 6.82, 29.42], [0.77, 5.21, 29.42], [3.75, 5.21, 27.25], [2.23, 6.82, 27.25], [0.7, 5.21, 27.25], [5.28, 6.82, 27.25]], "relaxed_positions_A": [[5.89, 3.18, 7.22], [3.77, 2.81, 6.54], [2.88, 4.63, 7.47], [0.77, 5.22, 7.05], [5.8, 9.26, 8.3], [3.73, 9.22, 7.63], [3.11, 1.48, 8.09], [0.94, 1.41, 8.04], [4.02, 5.85, 8.94], [0.07, 5.77, 8.98], [0.85, 7.72, 9.39], [3.13, 7.93, 9.37], [3.8, 2.17, 10.04], [6.08, 2.22, 9.97], [0.74, 4.35, 10.46], [3.09, 4.37, 10.48], [0.04, 8.44, 11.46], [3.82, 8.41, 11.47], [3.03, 0.83, 11.76], [0.77, 0.94, 11.8], [6.08, 5.02, 12.51], [3.82, 5.07, 12.61], [3.09, 7.06, 12.96], [0.95, 7.02, 13.01], [4.0, 1.6, 13.68], [0.05, 1.55, 13.72], [0.77, 3.54, 14.08], [3.03, 3.6, 14.18], [3.82, 7.67, 14.89], [6.08, 7.78, 14.93], [0.75, 0.23, 15.24], [3.09, 0.19, 15.27], [0.04, 4.21, 16.21], [3.8, 4.18, 16.25], [3.03, 6.31, 16.56], [0.77, 6.42, 16.6], [6.08, 0.81, 17.31], [3.82, 0.86, 17.41], [3.09, 2.85, 17.76], [0.95, 2.81, 17.81], [4.0, 7.07, 18.48], [0.05, 7.03, 18.52], [0.77, 9.02, 18.88], [3.03, 9.07, 18.98], [3.79, 3.41, 19.72], [6.05, 3.56, 19.72], [0.74, 5.68, 20.03], [3.07, 5.62, 20.0], [0.01, 0.02, 21.02], [3.76, -0.01, 21.09], [2.98, 2.16, 21.54], [0.69, 2.24, 21.43], [-0.01, 6.15, 22.15], [3.81, 6.24, 22.13], [3.08, 8.23, 22.51], [0.94, 8.2, 22.56], [3.9, 2.77, 23.56], [-0.04, 2.91, 23.36], [0.63, 4.84, 23.9], [2.76, 4.65, 23.3], [3.82, 8.66, 24.48], [5.91, 9.24, 24.16], [0.69, 1.49, 24.76], [2.94, 1.05, 24.99], [4.28, 8.46, 44.59], [2.76, 0.39, 44.59], [1.23, 8.46, 44.59], [5.81, 0.39, 44.59], [2.69, 0.39, 42.42], [1.17, 8.46, 42.42], [5.74, 0.39, 42.42], [4.22, 8.46, 42.42], [1.11, 8.46, 40.24], [5.68, 0.39, 40.24], [4.16, 8.46, 40.24], [2.63, 0.39, 40.24], [5.62, 0.39, 38.06], [4.09, 8.46, 38.06], [2.57, 0.39, 38.06], [1.05, 8.46, 38.06], [4.03, 8.46, 35.89], [2.51, 0.39, 35.89], [0.98, 8.46, 35.89], [5.56, 0.39, 35.89], [2.45, 0.39, 33.71], [0.92, 8.46, 33.71], [5.49, 0.39, 33.71], [3.97, 8.46, 33.71], [0.86, 8.46, 31.53], [5.43, 0.38, 31.53], [3.9, 8.46, 31.53], [2.39, 0.39, 31.53], [5.38, 0.36, 29.35], [3.82, 8.49, 29.34], [2.35, 0.39, 29.31], [0.84, 8.43, 29.38], [3.81, 8.49, 27.16], [2.57, 0.7, 27.0], [0.66, 8.24, 27.18], [5.51, 0.1, 27.27], [4.28, 2.0, 44.59], [2.76, 3.61, 44.59], [1.23, 2.0, 44.59], [5.81, 3.61, 44.59], [2.69, 3.61, 42.42], [1.17, 2.0, 42.42], [5.74, 3.61, 42.42], [4.22, 2.0, 42.42], [1.11, 2.0, 40.24], [5.68, 3.61, 40.24], [4.16, 2.0, 40.24], [2.63, 3.61, 40.24], [5.62, 3.61, 38.06], [4.09, 2.0, 38.06], [2.57, 3.61, 38.06], [1.05, 2.0, 38.06], [4.03, 2.0, 35.89], [2.51, 3.61, 35.89], [0.98, 2.0, 35.89], [5.56, 3.61, 35.89], [2.45, 3.61, 33.71], [0.92, 2.0, 33.71], [5.49, 3.61, 33.71], [3.97, 2.0, 33.71], [0.86, 1.99, 31.53], [5.43, 3.61, 31.54], [3.9, 1.99, 31.53], [2.37, 3.61, 31.54], [5.37, 3.65, 29.4], [3.85, 2.02, 29.37], [2.28, 3.66, 29.37], [0.84, 1.95, 29.33], [3.75, 2.29, 27.28], [2.28, 3.82, 27.24], [0.61, 1.92, 27.2], [5.3, 3.55, 27.27], [4.28, 5.23, 44.59], [2.76, 6.84, 44.59], [1.23, 5.23, 44.59], [5.81, 6.84, 44.59], [2.69, 6.84, 42.42], [1.17, 5.23, 42.42], [5.74, 6.84, 42.42], [4.22, 5.23, 42.42], [1.11, 5.23, 40.24], [5.68, 6.84, 40.24], [4.16, 5.23, 40.24], [2.63, 6.84, 40.24], [5.62, 6.84, 38.06], [4.09, 5.23, 38.06], [2.57, 6.84, 38.06], [1.05, 5.23, 38.06], [4.03, 5.23, 35.89], [2.51, 6.84, 35.89], [0.98, 5.23, 35.89], [5.56, 6.84, 35.89], [2.45, 6.84, 33.71], [0.92, 5.23, 33.71], [5.49, 6.84, 33.71], [3.97, 5.23, 33.71], [0.85, 5.24, 31.55], [5.42, 6.85, 31.54], [3.89, 5.23, 31.55], [2.38, 6.84, 31.55], [5.36, 6.82, 29.37], [3.82, 5.26, 29.39], [2.3, 6.84, 29.36], [0.78, 5.23, 29.38], [3.69, 5.35, 27.2], [2.25, 6.99, 27.2], [0.66, 5.13, 27.08], [5.3, 6.68, 27.22]], "largest_force_eV_per_A": 0.066}, "run_times": ["structure search with the learned potential PET-MAD and D3 (172 atoms): 233 s on 16 vCPUs (AMD EPYC).", "r²SCAN+rVV10 potentials and edges of a bulk crystal in our DFT code, 2 runs (4 to 16 atoms): 5 to 27 s each on 16 vCPUs (AMD EPYC).", "HSE06 band edges of a bulk crystal in our DFT code, 2 runs (4 to 16 atoms): 9 to 15 s each on 16 vCPUs (AMD EPYC).", "r²SCAN+rVV10 relaxation of a slab in our DFT code, 4 runs (64 to 172 atoms): 88 to 3,964 s each on 16 vCPUs (Intel Xeon).", "r²SCAN+rVV10 single point of a slab in our DFT code, 3 runs (64 to 172 atoms): 30 to 522 s each on 16 vCPUs (Intel Xeon)."]}